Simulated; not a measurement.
{"formula": "Zr4Ni2Ga5", "space_group": "P2/m", "property": "Bader charges", "method": {"name": "r²SCAN, with Bader's analysis of the density", "program": "our DFT code", "known_error": "In our tests on over 100 crystals, our DFT code's and VASP's mean charges of an element differed by 0.01 e in the median, and by about 0.3 e at most, in perchlorates, where our DFT code's match a calculation with all the electrons."}, "notes": ["Sites are numbered by element in the order of the structure's list, and are given only where an element's atoms differ by 0.05 e or more.", "A Bader charge is not an oxidation state: in a salt it's usually smaller, and in an alloy it also counts how the atoms share the space.", "Our own script averages the atoms' charges, and gives any maximum of the density on a bond between two like atoms of a non-metal or metalloid to those atoms.", "Electrons between the atoms, as in an electride, count as an atom's unless the density has a maximum there."], "values": {"mean_charges_e": {"Zr": 1.4, "Ni": -1.16, "Ga": -0.66}, "charges_of_unlike_sites_e": {"Zr1": 1.44, "Zr2": 1.36, "Ga1": -0.62, "Ga2": -0.66, "Ga3": -0.67}, "mean_basin_volumes_Å3": {"Zr": 14.9, "Ni": 15.9, "Ga": 19.7}}, "structure": {"cell": {"a": 6.797, "b": 3.241, "c": 8.624, "beta": 94.31}, "sites": [["Zr", "2m", 0.256, 0, 0.557], ["Zr", "2m", 0.3277, 0, 0.1306], ["Ni", "2n", 0.4302, 0.5, 0.3636], ["Ga", "1b", 0, 0.5, 0], ["Ga", "2n", 0.0542, 0.5, 0.3086], ["Ga", "2n", 0.32, 0.5, 0.8422]], "relaxed_in": "r²SCAN", "starting_structure": "a guess, made by putting other elements into a structure that a learned potential had relaxed, and scaling its cell"}, "ground_state": {"method": "r²SCAN", "program": "our DFT code", "energy_above_hull_meV_per_atom": 127, "magnetic_order": "none"}, "run_times": {"this_property": ["Our DFT code, r²SCAN single point with Bader charges (11 atoms, 480 k-points): 17 s on 16 vCPUs (AMD EPYC)."]}}